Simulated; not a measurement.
{"series": "Wet etching by H₃O⁺ (hydrolysis), with 4 further water molecules: M(OH)₃–OM(OH)₃", "what_changes": "the element M", "about": "These values are gathered from the members' own records, and the series may have further members that aren't given here. A pair of members is compared in the methods that have both. The methods disagree on it if two put it in opposite orders, each by more than any stated margin, and it's otherwise too close to tell if one is within that margin. Signs are counted likewise. A percentage is null where the mean size is within the margin. Agreement between methods doesn't show that they're right.", "quantities": [{"quantity": "the free-energy barrier at 25 °C, in kJ/mol, as the largest rise from the separate reactants, their complex or an intermediate", "methods_and_checks": ["Each cluster is a free molecule, whose name gives the bond that breaks after a dash, or as atoms 1 and 2 of its SMILES, and one step's rate isn't a film's etch rate. The functionals' values are def2-TZVPD single points by PySCF 2.15.1, in SMD water unless another continuum is named, on B3LYP-D4's structures, which a learned potential proposed, and with B3LYP-D4's vibrations. Any CCSD(T) is Psi4 1.11's DLPNO, with MP2's correction to the basis limit and ωB97M-V's solvation. The separate reactants are the cluster alone, and the etchant with its waters, each at 1 mol/L but for water, which is pure. Every method's barrier is along the path whose top is the lowest found by ωB97M-V, though it may start from a minimum beside that path, and every method's highest free energy is on that same path, which needn't be the lowest by the other methods. These calculations missed their check against measurements. ωB97M-V's barriers are 13 kJ/mol (17%) off on average for molecules in water, and order 49 of 53 clearly different pairs rightly, but its differences are about as far off as the measured ones are large. Against films' etch rates it's 27 kJ/mol (30%) off for Si, Ge and their compounds, and 44 (54%) too low for metals' oxides. It orders only 24 of 35 clear pairs of films rightly, and wrongly makes nitride faster than silica in dilute HF, and Ge slower than Si in H₂O₂.", {"for": ["Si(OH)₃–OSi(OH)₃", "Ge(OH)₃–OGe(OH)₃"], "about": "H₃O⁺ has to stay beside the bond, and one of its own few waters attacks, so its barrier is probably higher than in a bath. "}, "Water's own path also runs in such a bath, so a barrier above water's doesn't mean that this etchant slows the step.", {"for": ["Sn(OH)₃–OSn(OH)₃", "Ti(OH)₃–OTi(OH)₃", "Zr(OH)₃–OZr(OH)₃", "Hf(OH)₃–OHf(OH)₃"], "about": "A metal starts with at most four neighbours here, fewer than it has in many solids, and so may react far more easily than its film. Its levels include its uptake of water, which is taken to be fast, so they aren't like for like with a nonmetal's. It can take up only the case's own few waters, which it shares with any second metal, so it may still have too few."}], "members": [{"member": "Si(OH)₃–OSi(OH)₃", "note": "Associative. Its record lists a doubt.", "PBE0-D3(BJ)": 82.0, "r²SCAN-D4": 76.9, "LC-ωPBE-D3(BJ)": 85.5, "ωB97M-V in C-PCM": 81.6}, {"member": "Ge(OH)₃–OGe(OH)₃", "note": "Associative.", "PBE0-D3(BJ)": 44.3, "r²SCAN-D4": 37.8, "LC-ωPBE-D3(BJ)": 50.5, "ωB97M-V in C-PCM": 55.2}, {"member": "Sn(OH)₃–OSn(OH)₃", "note": "Hydrolysis.", "ωB97M-V": 51.1, "PBE0-D3(BJ)": 42.6, "r²SCAN-D4": 40.4, "LC-ωPBE-D3(BJ)": 47.3, "ωB97M-V in C-PCM": 54.1}, {"member": "Ti(OH)₃–OTi(OH)₃", "note": "Hydrolysis.", "ωB97M-V": 51.0, "PBE0-D3(BJ)": 56.5, "r²SCAN-D4": 55.1, "LC-ωPBE-D3(BJ)": 45.8, "ωB97M-V in C-PCM": 61.1}, {"member": "Zr(OH)₃–OZr(OH)₃", "note": "Hydrolysis.", "ωB97M-V": 55.1, "PBE0-D3(BJ)": 46.7, "r²SCAN-D4": 47.9, "LC-ωPBE-D3(BJ)": 53.3, "ωB97M-V in C-PCM": 64.8}, {"member": "Hf(OH)₃–OHf(OH)₃", "note": "Hydrolysis.", "ωB97M-V": 60.4, "PBE0-D3(BJ)": 52.7, "r²SCAN-D4": 53.1, "LC-ωPBE-D3(BJ)": 59.5, "ωB97M-V in C-PCM": 68.2}]}, {"quantity": "the path's highest free energy above the separate reactants at 25 °C, in kJ/mol", "methods_and_checks": ["Each cluster is a free molecule, whose name gives the bond that breaks after a dash, or as atoms 1 and 2 of its SMILES, and one step's rate isn't a film's etch rate. The functionals' values are def2-TZVPD single points by PySCF 2.15.1, in SMD water unless another continuum is named, on B3LYP-D4's structures, which a learned potential proposed, and with B3LYP-D4's vibrations. Any CCSD(T) is Psi4 1.11's DLPNO, with MP2's correction to the basis limit and ωB97M-V's solvation. The separate reactants are the cluster alone, and the etchant with its waters, each at 1 mol/L but for water, which is pure. Every method's barrier is along the path whose top is the lowest found by ωB97M-V, though it may start from a minimum beside that path, and every method's highest free energy is on that same path, which needn't be the lowest by the other methods. These calculations missed their check against measurements. ωB97M-V's barriers are 13 kJ/mol (17%) off on average for molecules in water, and order 49 of 53 clearly different pairs rightly, but its differences are about as far off as the measured ones are large. Against films' etch rates it's 27 kJ/mol (30%) off for Si, Ge and their compounds, and 44 (54%) too low for metals' oxides. It orders only 24 of 35 clear pairs of films rightly, and wrongly makes nitride faster than silica in dilute HF, and Ge slower than Si in H₂O₂.", {"for": ["Si(OH)₃–OSi(OH)₃", "Ge(OH)₃–OGe(OH)₃"], "about": "H₃O⁺ has to stay beside the bond, and one of its own few waters attacks, so its barrier is probably higher than in a bath. "}, "Water's own path also runs in such a bath, so a barrier above water's doesn't mean that this etchant slows the step.", {"for": ["Sn(OH)₃–OSn(OH)₃", "Ti(OH)₃–OTi(OH)₃", "Zr(OH)₃–OZr(OH)₃", "Hf(OH)₃–OHf(OH)₃"], "about": "A metal starts with at most four neighbours here, fewer than it has in many solids, and so may react far more easily than its film. Its levels include its uptake of water, which is taken to be fast, so they aren't like for like with a nonmetal's. It can take up only the case's own few waters, which it shares with any second metal, so it may still have too few."}], "members": [{"member": "Si(OH)₃–OSi(OH)₃", "PBE0-D3(BJ)": 82.0, "r²SCAN-D4": 76.9, "LC-ωPBE-D3(BJ)": 85.5, "ωB97M-V in C-PCM": 81.6}, {"member": "Ge(OH)₃–OGe(OH)₃", "PBE0-D3(BJ)": 44.3, "r²SCAN-D4": 37.8, "LC-ωPBE-D3(BJ)": 50.5, "ωB97M-V in C-PCM": 55.2}, {"member": "Sn(OH)₃–OSn(OH)₃", "ωB97M-V": -57.8, "PBE0-D3(BJ)": -43.4, "r²SCAN-D4": -75.5, "LC-ωPBE-D3(BJ)": -54.5, "ωB97M-V in C-PCM": -57.8}, {"member": "Ti(OH)₃–OTi(OH)₃", "ωB97M-V": 17.6, "PBE0-D3(BJ)": 39.5, "r²SCAN-D4": 23.7, "LC-ωPBE-D3(BJ)": 21.9, "ωB97M-V in C-PCM": 15.6}, {"member": "Zr(OH)₃–OZr(OH)₃", "ωB97M-V": -74.1, "PBE0-D3(BJ)": -50.7, "r²SCAN-D4": -67.6, "LC-ωPBE-D3(BJ)": -71.2, "ωB97M-V in C-PCM": -106.9}, {"member": "Hf(OH)₃–OHf(OH)₃", "ωB97M-V": -93.3, "PBE0-D3(BJ)": -68.4, "r²SCAN-D4": -85.7, "LC-ωPBE-D3(BJ)": -89.7, "ωB97M-V in C-PCM": -128.4}]}]}